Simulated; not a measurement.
{"formula": "TlPtF6", "space_group": "R-3", "property": "elastic stiffness", "method": {"name": "r²SCAN, from the stresses under strains of about 1% with the atoms relaxed, at 0 K", "program": "dft", "known_error": "In our tests of r²SCAN on semiconductors and insulators without moments, the bulk modulus was typically 6% from the measured one (167 crystals), and the shear modulus 4%, mostly too high (57)."}, "notes": ["The constants are the independent ones, in Voigt's notation, with x along a and y in the plane of a and b.", "The first three moduli are a polycrystal's, as Hill's means of Reuss's and Voigt's bounds, and they give the sound speeds and the Debye temperature. The hydrostatic bulk modulus is a single crystal's, in the limit of zero pressure. The minimum conductivity is Cahill's estimate of what vibrations alone would carry in the same solid fully disordered, at high temperature, and isn't the crystal's.", "An elastically stable crystal can still have unstable vibrations.", "The values leave out spin–orbit coupling.", "The remaining notes are on the crystal's structure and ground state.", "In our tests on compounds of Rh, Ir, Pd, Pt or Au with oxygen or a halogen, the gap in r²SCAN was typically 30 to 50% narrower than HSE06's, which may itself be too wide."], "caution": "Some of these results are doubtful; see the notes after them.", "values": {"bulk_modulus_GPa": 19.0, "shear_modulus_GPa": 9.4, "young_modulus_GPa": 24.2, "poisson_ratio": 0.29, "elastically_stable": true, "elastic_constants_GPa": {"C11": 28.1, "C12": 6.8, "C13": 18.0, "C33": 43.1, "C44": 14.5, "C14": 7.1, "C15": -3.7}, "density_g_per_cm3": 6.65, "hydrostatic_bulk_modulus_GPa": 17.5, "bulk_modulus_bounds_GPa": [17.5, 20.5], "shear_modulus_bounds_GPa": [7.1, 11.7], "universal_anisotropy_index": 3.4, "bulk_over_shear_modulus": 2.02, "young_moduli_along_x_y_z_GPa": [15.3, 15.3, 24.5], "linear_compressibilities_along_x_y_z_per_TPa": [29.3, 29.3, -1.28], "longitudinal_sound_speed_km_per_s": 2.18, "transverse_sound_speed_km_per_s": 1.19, "mean_sound_speed_km_per_s": 1.33, "debye_temperature_K": 157, "minimum_lattice_thermal_conductivity_W_per_m_K": 0.4}, "structure": {"cell": {"a": 5.223, "c": 32.563}, "sites": [["Tl", "3a", 0, 0, 0], ["Tl", "3b", 0, 0, 0.5], ["Pt", "6c", 0, 0, 0.2388], ["F", "18f", 0.0157, 0.3606, 0.4635], ["F", "18f", 0.0076, 0.3002, 0.2726]], "relaxed_in": "r²SCAN", "starting_structure": "a guess, made by putting other elements into another crystal's structure, and relaxing or resizing it with learned potentials"}, "ground_state": {"method": "r²SCAN", "program": "dft", "energy_above_hull_meV_per_atom": 9, "magnetic_order": "none"}, "notes_on_the_results": {"notes": ["The crystal is so anisotropic that its polycrystal's shear modulus, and what follows from that, is only a rough guide."]}, "run_times": {"this_property": ["r²SCAN relaxation in a fixed cell for the elastic constants, 5 runs (16 atoms, 98 k-points): from 6 s (1 step) to 40 s (7 steps) on 16 vCPUs, summing to 2.2 min."]}}